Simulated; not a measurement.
{"formula": "Ru3B", "space_group": "Cmcm", "property": "plasma frequency and Fermi velocity", "method": {"name": "r²SCAN", "program": "The DFT code and BoltzTraP2 26.3.1", "known_error": "In our tests on 28 metals, its plasma frequencies missed the measured ones by 13% in the median and were mostly too high, most of all in the magnets Fe and FeSn, at 1.7 and 2.6 times the measured."}, "notes": ["BoltzTraP2 interpolated the bands from 964 irreducible k-points. The sums over the Fermi surface are at 300 K, without spin–orbit coupling. The plasma frequency is Drude's, unscreened. All electrons are taken to have one mean free path λ, which isn't calculated. Correlations that make electrons heavier are left out."], "structure": {"cell": {"a": 2.798, "b": 9.012, "c": 7.385}, "sites": [["Ru", "4c", 0, 0.0816, 0.25], ["Ru", "8f", 0, 0.3676, 0.067], ["B", "4c", 0, 0.7645, 0.25]], "relaxed_in": "r²SCAN", "starting_structure": "a guess, made by putting other elements into another crystal's structure, and relaxing or resizing it with learned potentials"}, "values": {"plasma_frequency_eV": 5.05, "rms_fermi_velocity_1e5_m_per_s": 3.84, "resistivity_times_mean_free_path_1e-16_ohm_m2": 7.96, "lowest_plasma_frequency_eV": 3.78, "highest_plasma_frequency_eV": 6.6, "resistivity_times_mean_free_path_along_best_axis_1e-16_ohm_m2": 5.0, "resistivity_times_mean_free_path_along_worst_axis_1e-16_ohm_m2": 13.1}, "ground_state": {"method": "r²SCAN", "program": "dft", "energy_above_hull_meV_per_atom": 58, "magnetic_order": "none"}, "notes_on_the_results": {"notes": ["The plasma frequency is 6.60 eV along a, 4.31 along c and 3.78 along b, with a root mean square of 5.05. On their own k-mesh, these sums have 0.77 states per eV and atom at the Fermi level.", "The resistivity times λ is 5.00 × 10⁻¹⁶ Ω m² along a, 9.95 along c and 13.1 along b, with a harmonic mean of 7.96."]}, "run_times": {"this_property": ["r²SCAN single point with band energies (8 atoms, 576 k-points, bands at 144 k-points): 21 s on 4 vCPUs (AMD EPYC).", "r²SCAN single point with band energies, 4 runs (8 atoms, 576 k-points): from 9 s (bands at 396 k-points) to 13 s (bands at 964 k-points) on 16 vCPUs (AMD EPYC), summing to 41 s.", "BoltzTraP2, band interpolation and Boltzmann transport, 3 runs (8 atoms): from 5 s (9 bands, 144 irreducible k-points) to 10 s (10 bands, 964 irreducible k-points) on 4 vCPUs (AMD EPYC), summing to 22 s.", "Together these used 14 vCPU-minutes."]}}